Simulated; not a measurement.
{"formula": "Ca2Tc3O8", "space_group": "C2/m", "property": "effective masses", "method": {"name": "r²SCAN without spin–orbit coupling or phonons, as the bare bands' conductivity masses, averaged over each edge's carriers at 300 K", "program": "The DFT code and BoltzTraP2 26.3.1"}, "notes": ["A carrier's mass is the harmonic mean over directions.", "The distance to the next band is the least at one k-point, among the states within 0.1 eV of the edge.", "The masses are averaged over magnetic domains.", "The moments are held in their order, which a real crystal may have lost at 300 K. Another order, even of nearly the same energy, can halve or double a heavy mass.", "Values are capped at 50 mₑ. A heavier mass is only rough, and the interpolation's noise can make it far too light.", "The remaining notes are on the crystal's structure and ground state.", "r²SCAN can choose the wrong magnetic order, or give one to a crystal that really has none."], "caution": "Some of these results are doubtful; see the notes after them.", "structure": {"cell": {"a": 11.542, "b": 5.802, "c": 5.261, "beta": 111.24}, "sites": [["Ca", "4i", 0.2658, 0, 0.8247], ["Tc", "2a", 0, 0, 0], ["Tc", "4h", 0, 0.285, 0.5], ["O", "4i", 0.0935, 0, 0.4107], ["O", "4i", 0.3788, 0, 0.5481], ["O", "8j", 0.1048, 0.2332, 0.8948]], "relaxed_in": "r²SCAN", "starting_structure": "a guess, made by putting other elements into another crystal's structure, and relaxing or resizing it with learned potentials"}, "values": {"electron_mass_mₑ": 12, "electron_masses_by_direction_mₑ": {"at 3° from c": 5.5, "along b": 18, "at 3° from the normal to the bc plane": "over 50"}, "electron_density_of_states_mass_mₑ": 11, "effective_density_of_conduction_states_at_300_K_per_cm3": 9.6e+20, "distance_to_the_next_conduction_band_of_its_spin_eV": 0.0, "hole_mass_mₑ": 13, "hole_masses_by_direction_mₑ": {"at 3° from c": 7.3, "along b": 20, "at 3° from the normal to the bc plane": 23}, "hole_density_of_states_mass_mₑ": 12, "effective_density_of_valence_states_at_300_K_per_cm3": 1.1e+21, "distance_to_the_next_valence_band_of_its_spin_eV": 0.0}, "ground_state": {"method": "r²SCAN", "program": "dft", "energy_above_hull_meV_per_atom": 29, "magnetic_order": "antiferromagnetic"}, "notes_on_the_results": {"notes": ["Electrons: 5.45 mₑ at 3° from c, 18.0 along b and 60 at 3° from the normal to the bc plane, with a harmonic mean of 11.7. Their density-of-states mass, with all bands and valleys, is 11.3 mₑ. At the edge's own wavevector, the next band of its spin lies 0.13 eV higher. Among the states within 0.1 eV of the edge, that vertical distance falls to zero.", "The gap of these bands, 1.76 eV, is well under HSE06's, 3.11, so their edges may be other states than the real ones, or have other shapes.", "The magnetic cell is twice as large as the crystal's primitive cell. That folds the bands, so the next band can be the same one, brought from another wavevector.", "A check of the slopes at some points suggests that the interpolation makes the holes about 8% too heavy.", "The remaining notes are on the crystal's structure and ground state.", "Without a U, the gap in r²SCAN of a compound with moments on an open d shell can be several times too narrow."], "on_the_method": {"known_error": "We have no test on magnets or on bands as narrow as its electrons' and holes', whose masses depend strongly on the functional, and whose real carriers often hop as small polarons."}}, "run_times": {"this_property": ["r²SCAN single point with band energies, 5 runs (26 atoms, 126 k-points, spin-polarised): from 49 s (bands at 85 k-points) to 5.5 min (bands at 320 k-points) on 16 vCPUs (Intel Xeon), summing to 15 min.", "BoltzTraP2, band interpolation and Boltzmann transport (26 atoms, 24 bands, 568 irreducible k-points): 17 s on 4 vCPUs (AMD EPYC).", "Together these used 4.0 vCPU-hours."]}}